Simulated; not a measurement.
{"formula": "La2GdSbO7", "space_group": "Imma", "property": "effective masses", "method": {"name": "r²SCAN without spin–orbit coupling or phonons, as the bare bands' conductivity masses, averaged over each edge's carriers at 300 K", "program": "The DFT code and BoltzTraP2 26.3.1", "known_error": "We have no test on magnets, whose masses depend strongly on the functional."}, "notes": ["A carrier's mass is the harmonic mean over directions.", "The distance to the next band is the least at one k-point, among the states within 0.1 eV of the edge.", "The moments are held in their order, which a real crystal may have lost at 300 K. Another order, even of nearly the same energy, can halve or double a heavy mass.", "Coordinates of k are in the reciprocal axes of the conventional cell.", "The remaining notes are on the crystal's structure and ground state.", "The gap in r²SCAN is typically 20 to 30% too narrow, by our tests.", "r²SCAN can choose the wrong magnetic order, or give one to a crystal that really has none."], "structure": {"cell": {"a": 7.663, "b": 7.784, "c": 10.943}, "sites": [["La", "4a", 0, 0, 0], ["La", "4c", 0.25, 0.25, 0.25], ["Gd", "4d", 0.25, 0.25, 0.75], ["Sb", "4b", 0, 0, 0.5], ["O", "4e", 0, 0.25, 0.13], ["O", "4e", 0, 0.25, 0.4477], ["O", "4e", 0, 0.25, 0.861], ["O", "16j", 0.1897, 0.0216, 0.6228]], "relaxed_in": "r²SCAN", "starting_structure": "a guess, made by putting other elements into another crystal's structure, and relaxing or resizing it with learned potentials"}, "values": {"electron_mass_mₑ": 0.56, "electron_masses_by_direction_mₑ": {"along c": 0.52, "along b": 0.53, "along a": 0.65}, "electron_density_of_states_mass_mₑ": 0.55, "effective_density_of_conduction_states_at_300_K_per_cm3": 1e+19, "conduction_bottom_at": "Γ", "distance_to_the_next_conduction_band_of_its_spin_eV": 1.26, "hole_mass_mₑ": 1.7, "hole_masses_by_direction_mₑ": {"along a": 0.82, "along b": 2.8, "along c": 6.3}, "hole_density_of_states_mass_mₑ": 2.1, "effective_density_of_valence_states_at_300_K_per_cm3": 7.5e+19, "valence_top_at": "zone-boundary point k = (0, 0, 1)", "distance_to_the_next_valence_band_of_its_spin_eV": 0.16}, "ground_state": {"method": "r²SCAN", "program": "dft", "energy_above_hull_meV_per_atom": 4, "magnetic_order": "antiferromagnetic"}, "run_times": {"this_property": ["r²SCAN single point with band energies, 5 runs (22 atoms, 5×5×5 k-mesh, spin-polarised): from 37 s to 2.1 min (both of those: bands at 320 k-points) on 16 vCPUs, summing to 6.8 min.", "BoltzTraP2, band interpolation and Boltzmann transport (22 atoms, 8 bands, 575 irreducible k-points): 5 s on 4 vCPUs (AMD EPYC).", "Together these used 1.8 vCPU-hours."]}}